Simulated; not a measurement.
{"material": "Fm-3m Ir(111) on F-43m CdS(111)A", "family": "metals on semiconductors and insulators", "design": {"substrate": "CdS F-43m", "film": "Ir", "fit": 1}, "method": "One abrupt interface between two stoichiometric slabs in vacuum, at 0 K, with the film strained to the substrate. Indices are on the axes of each space group's standard setting. Each crystal was relaxed beforehand in r²SCAN+rVV10 in VASP. The learned potential PET-MAD ranked its faces and endings, and with D3 chose the arrangement, and but for magnetic metals and some other magnets set the film's thinning and inner displacements and each slab's far face, which DFT holds as they are. r²SCAN+rVV10 in our DFT code (PAW, 480 eV, dipole correction) relaxed up to 6 Å on each side of the interface, and the same atoms of each slab alone, for up to three pairs of endings. The values are those of the pair with the highest work of separation less the cost of its two cuts, which is the potential's less what the bare slabs gain in DFT. Band edges are those of the unstrained bulk crystals in HSE06, plus any spin–orbit shift from r²SCAN in VASP, lined up by the atoms' potentials in each slab's middle, and followed to the interface along any field there.", "check_against_measurements": {"summary": "The barriers were compared with published measurements on 249 pairs, whatever face was measured and with a pair's two barriers related by its measured gap, and were 0.45 eV off for electrons and 0.53 for holes (root mean square), with the largest misses on wide gaps. Their differences between two substrates under one metal beat predicting none, though for electrons only narrowly without the gaps of over 5 eV, but those between two metals on one substrate didn't: they were 0.44 eV off against 0.38, though 70% of those measured at 0.2 eV or more had the right sign. The works were compared with those of 62 pairs, mostly from liquid drops on ceramics or glass and then raised by 28% (the median by which the solid metals' calculated surface energies exceed their liquids' measured surface tensions), and were 0.76 J/m² too high on average, most of all on nitrides, SiC and diamond, and their differences were worse than predicting none (1.04 against 0.54 J/m²). The dipole is unchecked. Where two metals' barriers were calculated to differ by 0.65 eV or more, the measured difference was typically a third of that, so a ranking of metals is the calculation's, and may not hold in real contacts. The 25 electron barriers that were calculated at 0.6 eV or less, with 1.5 eV or more for holes, were 0.5 eV too low on average. About a fifth of the library was added after this comparison: most of its magnets, ordered alloys and semimetals, every crystal of over 24 atoms, and those with Pr, Nd or a noble gas. Eleven electron barriers with those metals, seven of them Cr's, were then 0.77 eV off, or 0.43 without Cr on BN, which was 2.2 eV too low. Three more were stopped unfinished.", "properties": {"electron barrier": {"bar": "missed, with an error in a change of substrate of 0.63 eV, against a bar of 0.40 and 1.31 for predicting no change", "least_change_taken_as_resolved": "0.65 eV"}, "hole barrier": {"bar": "missed, with an error in a change of substrate of 0.80 eV, against a bar of 0.40 and 1.71 for predicting no change", "least_change_taken_as_resolved": "0.8 eV"}}, "failed": {"a barrier's change between two metals on one substrate": "an error of 0.44 eV, against a bar of 0.40 and 0.38 for predicting no change", "work of separation": "an error in a change of 1.04 J/m², against a bar of 0.45 and 0.54 for predicting no change"}}, "known_limit": "Against measurements of liquid metals on crystals with a gap, this method's works of separation did worse than predicting no change. They are those of ideal, clean faces, and can be many times the measured ones, above all on diamond, SiC and nitrides. Our DFT code often warns that a k-mesh, which is shifted off Γ, lacks the crystal's symmetry. For 107 bulk crystals with that warning, the HSE06 gaps were within 0.1 eV of VASP's. Its effect on the slabs is untested.", "warnings": ["Nothing tests how far the two crystals would react in time, or whether this interface could be grown. Other faces, endings or oxygen contents can give very different values."], "caution": "Some of these results are doubtful; see the notes after them.", "substrate": {"formula": "CdS", "space_group": "F-43m", "lattice_lengths_A": [5.862, 5.862, 5.862], "face": "(111)A", "cells_in_the_ending": 4, "outer_planes_before_relaxing": "S, Cd₄ at 2.5 Å", "on_the_relaxed_bare_face": "each element's outermost atom lies at a depth of 0.0 Å for S and 1.5 Å for Cd", "hse06_gap_eV": 2.11, "r2scan_rvv10_gap_without_spin_orbit_coupling_eV": 1.5, "spin_orbit_coupling_included": true, "bare_ionisation_energy_eV": 6.64, "bare_electron_affinity_eV": 4.53}, "film": {"formula": "Ir", "space_group": "Fm-3m", "lattice_lengths_A": [3.833, 3.833, 3.833], "face": "(111)", "cells_in_the_ending": 1, "outer_planes_before_relaxing": "Ir, Ir at 2.2 Å", "note": "The lattice lengths are the unstrained crystal's, and the bare levels the strained film's.", "bare_work_function_eV": 5.58}, "fit": "9 cells of Ir(111) on 4 of CdS(111)A, with [01-1] along [10-1], in 59.5 Å² and 110 atoms; the film is strained by +2.0% and +2.0% in the plane and −0.8% along its normal", "values": {"electron_barrier_eV": 1.1, "hole_barrier_eV": 1.01, "work_of_separation_J_per_m2": 2.04, "shortest_distance_across_A": 2.24, "interface_dipole_eV": -0.04}, "standard_errors": {}, "definitions": {"electron_barrier_eV": "The substrate's conduction edge less the Fermi level.", "hole_barrier_eV": "The Fermi level less the substrate's valence edge.", "work_of_separation_J_per_m2": "The energy to part the interface into two relaxed slabs, with the film still strained.", "shortest_distance_across_A": "The shortest distance between an atom of the substrate and one of the film.", "interface_dipole_eV": "How far joining raises the film's levels against the substrate's, from where a common vacuum level puts them."}, "search": ["the learned potential PET-MAD, with D3's dispersion, relaxed 32 placings of 2 pairs of endings, and has a work of separation of 2.04 J/m² for this one", "CdS(111)A is made neutral by a partly filled outer plane, and ends, before relaxing and in 4 cells of its face, in S, Cd₄ at 2.5 Å"], "other_endings": ["in the same DFT with CdS ending in Cd₃, S₄ at 0.8 Å, which ranks 0.69 J/m² behind: electron barrier 0.30 eV, hole barrier 1.81 eV, dipole +1.50 eV and work of separation 1.25 J/m², with a bare ionisation energy of 5.90 eV for CdS and Ir–S nearest across (its joined cell's furthest atom, of S, moved 0.69 Å; less sure, for charge in r²SCAN's own bands)"], "bonding": "shortest distance across 2.24 Å (Ir–S, the film's atom first); contacts within 1.17 times their covalent radii and 0.7 Å of both atoms' shortest: Ir–S 5.0 per nm² at 2.24–2.25 Å, Ir–Cd 10.1 per nm² at 2.84–2.97 Å", "structure": {"cell_A": [[8.29, 0.0, 0.0], [-4.145, 7.179, 0.0], [0.0, 0.0, 48.0]], "symbols": "S S S Cd Cd Cd Cd S S S S Cd Cd Cd Cd S S S S Cd Cd Cd Cd S S S S Cd Cd Cd Cd S S S S Cd Cd Cd Cd S S S S Cd Cd Cd Cd S S S S Cd Cd Cd Cd S Ir Ir Ir Ir Ir Ir Ir Ir Ir Ir Ir Ir Ir Ir Ir Ir Ir Ir Ir Ir Ir Ir Ir Ir Ir Ir Ir Ir Ir Ir Ir Ir Ir Ir Ir Ir Ir Ir Ir Ir Ir Ir Ir Ir Ir Ir Ir Ir Ir Ir Ir Ir Ir Ir", "substrate_atoms": 56, "positions_from_the_learned_potential_A": [[2.02, 6.01, 6.56], [4.14, 2.34, 6.56], [-2.03, 6.01, 6.56], [4.14, 6.73, 7.55], [5.83, 3.82, 7.55], [4.14, 0.0, 7.52], [2.46, 3.81, 7.56], [-0.0, 0.01, 10.04], [-2.07, 3.58, 10.04], [4.14, 0.0, 10.08], [2.06, 3.58, 10.05], [2.09, 1.19, 10.89], [-0.01, 4.8, 10.89], [6.2, 1.19, 10.89], [4.14, 4.79, 10.9], [2.07, 1.2, 13.43], [-0.0, 4.79, 13.43], [6.22, 1.2, 13.43], [4.15, 4.79, 13.43], [4.15, 2.39, 14.27], [2.07, 5.98, 14.27], [-0.0, 2.39, 14.27], [-2.07, 5.98, 14.27], [4.15, 2.39, 16.81], [2.07, 5.98, 16.81], [-0.0, 2.39, 16.81], [-2.07, 5.98, 16.81], [-2.07, 3.59, 17.66], [-0.0, 0.0, 17.66], [2.07, 3.59, 17.66], [4.15, 0.0, 17.66], [-2.07, 3.59, 20.2], [-0.0, 0.0, 20.2], [2.07, 3.59, 20.2], [4.15, 0.0, 20.2], [0.0, 4.79, 21.04], [2.07, 1.2, 21.04], [4.15, 4.79, 21.04], [6.22, 1.2, 21.04], [0.0, 4.79, 23.58], [2.07, 1.2, 23.58], [4.15, 4.79, 23.58], [6.22, 1.2, 23.58], [2.07, 5.98, 24.46], [4.15, 2.39, 24.46], [-2.07, 5.98, 24.47], [-0.0, 2.39, 24.3], [2.04, 6.02, 26.97], [4.16, 2.34, 26.98], [-2.02, 6.01, 26.99], [0.01, 2.4, 26.83], [0.01, 0.13, 27.84], [-1.95, 3.53, 27.84], [4.15, 0.0, 28.01], [1.98, 3.54, 27.81], [4.13, 4.78, 29.11], [2.75, 5.58, 41.44], [2.75, 7.18, 39.31], [1.37, 6.38, 37.12], [2.74, 5.59, 34.89], [2.75, 7.17, 32.73], [1.34, 6.4, 30.56], [-0.01, 0.8, 41.44], [-0.01, 2.39, 39.31], [6.89, 1.59, 37.12], [-0.01, 0.8, 34.89], [-0.01, 2.39, 32.73], [6.89, 1.59, 30.55], [1.37, 3.19, 41.44], [1.37, 4.79, 39.31], [-0.02, 3.99, 37.12], [1.36, 3.18, 34.89], [1.38, 4.78, 32.73], [-0.01, 3.99, 30.55], [-2.78, 5.58, 41.44], [-2.78, 7.18, 39.31], [4.13, 6.38, 37.12], [-2.77, 5.59, 34.89], [-2.78, 7.17, 32.73], [4.13, 6.49, 30.54], [2.75, 0.8, 41.44], [2.75, 2.39, 39.31], [1.37, 1.59, 37.12], [2.76, 0.79, 34.91], [2.76, 2.39, 32.73], [1.38, 1.59, 30.55], [4.13, 3.19, 41.44], [4.13, 4.79, 39.31], [2.75, 3.99, 37.12], [4.13, 3.18, 34.89], [4.13, 4.78, 32.76], [2.65, 3.93, 30.53], [-0.01, 5.58, 41.44], [-0.01, 7.18, 39.31], [-1.4, 6.38, 37.12], [-0.01, 5.59, 34.91], [-0.01, 7.17, 32.72], [-1.36, 6.4, 30.56], [5.51, 0.8, 41.44], [5.51, 2.39, 39.31], [4.13, 1.59, 37.12], [5.5, 0.79, 34.91], [5.51, 2.39, 32.73], [4.14, 1.55, 30.56], [-1.39, 3.19, 41.44], [-1.39, 4.79, 39.31], [5.51, 3.99, 37.12], [-1.39, 3.18, 34.89], [-1.4, 4.78, 32.73], [5.61, 3.93, 30.54]], "relaxed_positions_A": [[2.02, 6.01, 6.56], [4.14, 2.34, 6.56], [-2.03, 6.01, 6.56], [4.14, 6.73, 7.55], [5.83, 3.82, 7.55], [4.14, 0.0, 7.52], [2.46, 3.81, 7.56], [-0.0, 0.01, 10.04], [-2.07, 3.58, 10.04], [4.14, 0.0, 10.08], [2.06, 3.58, 10.05], [2.09, 1.19, 10.89], [-0.01, 4.8, 10.89], [6.2, 1.19, 10.89], [4.14, 4.79, 10.9], [2.07, 1.2, 13.43], [0.0, 4.79, 13.43], [6.22, 1.2, 13.43], [4.15, 4.79, 13.43], [4.15, 2.39, 14.27], [2.07, 5.98, 14.27], [0.0, 2.39, 14.27], [-2.07, 5.98, 14.27], [4.15, 2.39, 16.81], [2.07, 5.98, 16.81], [0.0, 2.39, 16.81], [-2.07, 5.98, 16.81], [-2.07, 3.59, 17.66], [0.0, 0.0, 17.66], [2.07, 3.59, 17.66], [4.15, 0.0, 17.66], [-2.07, 3.59, 20.2], [0.0, 0.0, 20.2], [2.07, 3.59, 20.2], [4.15, 0.0, 20.2], [0.0, 4.79, 21.04], [2.07, 1.2, 21.04], [4.15, 4.79, 21.04], [6.22, 1.2, 21.04], [0.0, 4.79, 23.58], [2.07, 1.2, 23.58], [4.15, 4.79, 23.58], [6.22, 1.2, 23.58], [2.07, 5.98, 24.44], [4.15, 2.39, 24.45], [-2.07, 5.98, 24.46], [0.0, 2.39, 24.29], [2.03, 6.01, 26.97], [4.16, 2.34, 26.98], [-2.02, 6.0, 26.98], [0.0, 2.39, 26.83], [0.01, 0.12, 27.84], [-1.95, 3.52, 27.88], [4.16, -0.01, 28.06], [1.98, 3.53, 27.83], [4.14, 4.78, 29.08], [2.75, 5.59, 41.45], [2.75, 7.18, 39.32], [1.37, 6.38, 37.13], [2.72, 5.6, 34.92], [2.76, 7.17, 32.74], [1.34, 6.4, 30.58], [-0.01, 0.8, 41.45], [-0.01, 2.39, 39.32], [6.89, 1.6, 37.13], [-0.02, 0.81, 34.92], [-0.02, 2.39, 32.74], [6.89, 1.59, 30.57], [1.37, 3.19, 41.45], [1.37, 4.79, 39.32], [-0.02, 3.99, 37.13], [1.36, 3.19, 34.92], [1.38, 4.78, 32.74], [-0.01, 3.99, 30.57], [-2.78, 5.59, 41.45], [-2.78, 7.18, 39.32], [4.13, 6.38, 37.13], [-2.78, 5.6, 34.92], [-2.78, 7.19, 32.74], [4.14, 6.47, 30.56], [2.75, 0.8, 41.45], [2.75, 2.39, 39.32], [1.37, 1.6, 37.13], [2.74, 0.8, 34.93], [2.74, 2.39, 32.74], [1.38, 1.59, 30.57], [4.13, 3.19, 41.45], [4.13, 4.79, 39.32], [2.75, 3.99, 37.13], [4.12, 3.19, 34.92], [4.13, 4.78, 32.78], [2.67, 3.94, 30.56], [-0.01, 5.59, 41.45], [-0.01, 7.18, 39.32], [-1.4, 6.38, 37.13], [-0.02, 5.6, 34.93], [-0.01, 7.18, 32.74], [-1.37, 6.39, 30.58], [5.51, 0.8, 41.45], [5.51, 2.39, 39.32], [4.13, 1.6, 37.13], [5.5, 0.8, 34.93], [5.51, 2.38, 32.74], [4.14, 1.57, 30.58], [-1.39, 3.19, 41.45], [-1.39, 4.79, 39.32], [5.51, 3.99, 37.13], [-1.41, 3.2, 34.92], [-1.39, 4.79, 32.74], [5.59, 3.94, 30.58]], "largest_force_eV_per_A": 0.038}, "notes_on_the_results": {"warnings": ["CdS's bare levels, and so the dipole, are those of its partly filled plane, and may be far from a real surface's. So may the line-up, where the crystals hardly bond.", "The joined cell has rearranged, moving an atom of S in CdS by 2.7 Å, and another search could end elsewhere.", "Alone, the slab of CdS has rearranged, moving an atom of S by 2.5 Å, much as in the joined cell. Its bare levels are that slab's, and the work is measured against it."]}, "run_times": ["structure search with the learned potential PET-MAD and D3 (110 atoms): 260 s on 16 vCPUs (AMD EPYC).", "r²SCAN+rVV10 potentials and edges of a bulk crystal in our DFT code (2 atoms): 13 s on 16 vCPUs (Intel Xeon).", "HSE06 band edges of a bulk crystal in our DFT code (2 atoms): 7 s on 16 vCPUs (Intel Xeon).", "r²SCAN+rVV10 relaxation of a slab in our DFT code, 5 runs (54 to 110 atoms): 28 to 424 s each on 16 vCPUs (Intel Xeon).", "r²SCAN+rVV10 single point of a slab in our DFT code, 2 runs (110 atoms): 290 to 291 s each on 60 vCPUs (AMD EPYC).", "r²SCAN+rVV10 single point of a slab in our DFT code, 3 runs (54 to 56 atoms): 72 to 169 s each on 16 vCPUs (Intel Xeon)."]}